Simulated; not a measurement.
{"material": "amorphous Si₄₈Y₃₆Ta₁₆ oxide", "family": "silicate, aluminate and oxynitride glasses", "design": {"Al": 0, "Mg": 0, "Sr": 0, "La": 0, "Y": 36, "Sc": 0, "Ta": 16, "Ti": 0, "nitrogen": 0}, "nominal_atomic_percent": {"Si": 16.55, "Y": 12.41, "Ta": 5.52, "O": 65.52}, "method": "One small cell of this glass, which a learned potential quenched from the melt. r²SCAN in the DFT code relaxed the atoms without spin, in a cell whose volume the potential had set, and HSE06 was run on the result. A gap lies between a cell's highest filled and lowest empty levels at Γ, so tail and defect states count. The formation energy is from the elements' crystals and O₂ and N₂ molecules, with no correction. The quench is many orders of magnitude faster than any real melt's, and the glass has no hydrogen or pores, so a deposited film may be denser or lighter. This composition may crystallise or unmix when it is really melted.", "check_against_measurements": "None of these values has been checked against measurements.", "atoms_in_the_cell": {"O": 52, "Si": 13, "Ta": 5, "Y": 9}, "shows_crystalline_order": false, "formation_energy_ev_per_atom": -3.217, "r2scan_gap_ev": 3.94, "hse06_gap_ev": 5.071, "relaxation": {"converged": true, "steps": 10, "energy_change_ev": -0.238, "largest_force_left_ev_per_angstrom": 0.033}, "structure_from_the_learned_potential": {"cubic_cell_side_angstrom": 10.333, "positions_angstrom": {"O": [[1.055, 7.187, 6.058], [3.52, 7.811, 8.251], [0.02, 9.398, 2.846], [8.714, 0.906, 4.524], [1.664, 2.678, 2.814], [4.776, 3.087, 6.72], [0.86, 1.805, 0.457], [5.404, 4.55, 4.801], [8.623, 3.537, 4.293], [9.978, 4.311, 6.497], [5.991, 5.999, 7.12], [7.632, 7.678, 2.937], [9.399, 5.921, 9.635], [3.924, 9.939, 9.769], [8.291, 5.45, 1.681], [3.294, 5.2, 7.945], [8.717, 6.057, 5.034], [9.013, 1.86, 6.981], [0.219, 6.745, 1.656], [9.998, 9.419, 7.947], [2.868, 0.772, 1.65], [0.159, 4.211, 0.953], [2.86, 3.648, 4.859], [1.929, 7.609, 3.687], [0.831, 0.345, 5.511], [5.672, 9.045, 5.088], [7.583, 10.085, 6.97], [9.005, 8.775, 5.174], [5.935, 8.475, 8.545], [3.982, 0.864, 4.769], [4.006, 5.917, 0.052], [6.482, 2.067, 4.996], [5.95, 3.398, 0.413], [5.454, 0.486, 1.41], [3.012, 8.983, 5.419], [3.137, 3.248, 0.579], [3.571, 6.394, 5.471], [0.031, 3.273, 8.79], [7.78, 3.803, 7.99], [2.843, 5.058, 2.557], [1.708, 6.749, 9.624], [3.631, 8.755, 1.816], [4.696, 3.065, 2.786], [5.735, 5.775, 2.063], [4.466, 10.2, 7.219], [8.587, 2.545, 0.224], [7.103, 7.313, 0.32], [7.448, 1.803, 2.587], [8.06, 10.297, 0.721], [8.299, 7.348, 7.836], [0.568, 4.853, 4.069], [6.538, 1.013, 9.223]], "Si": [[7.841, 2.166, 4.094], [1.965, 4.115, 3.573], [2.168, 2.207, 1.311], [3.176, 6.392, 9.03], [4.486, 9.115, 8.487], [4.4, 9.829, 5.611], [4.061, 10.093, 1.056], [10.119, 2.928, 0.016], [2.407, 7.459, 5.247], [9.508, 4.673, 4.986], [9.29, 3.331, 7.6], [7.122, 6.63, 1.793], [9.7, 5.634, 0.858]], "Ta": [[4.56, 5.059, 6.439], [6.932, 1.618, 0.639], [9.503, 10.314, 6.281], [4.627, 2.759, 4.639], [4.609, 4.344, 1.348]], "Y": [[7.25, 5.851, 8.965], [7.829, 9.284, 9.088], [6.646, 1.814, 7.276], [0.137, 7.232, 8.049], [7.205, 7.751, 5.964], [10.015, 7.349, 3.775], [2.41, 7.005, 1.542], [1.834, 10.161, 3.666], [8.274, 9.823, 2.824]]}}, "structure_relaxed_by_dft": {"cubic_cell_side_angstrom": 10.333, "positions_angstrom": {"O": [[1.078, 7.22, 6.056], [3.537, 7.773, 8.24], [10.327, 9.394, 2.855], [8.681, 0.877, 4.567], [1.67, 2.697, 2.801], [4.77, 3.126, 6.717], [0.828, 1.803, 0.462], [5.359, 4.612, 4.78], [8.693, 3.51, 4.272], [10.04, 4.235, 6.482], [5.952, 5.967, 7.162], [7.665, 7.66, 2.924], [9.421, 5.924, 9.642], [3.964, 9.847, 9.79], [8.273, 5.444, 1.621], [3.216, 5.205, 7.93], [8.75, 6.025, 5.063], [9.047, 1.799, 7.034], [0.226, 6.721, 1.684], [9.98, 9.38, 7.95], [2.841, 0.796, 1.613], [0.154, 4.202, 0.956], [2.859, 3.657, 4.865], [1.911, 7.637, 3.685], [0.795, 0.27, 5.458], [5.658, 9.088, 5.078], [7.555, 10.071, 6.98], [8.968, 8.758, 5.201], [5.953, 8.449, 8.441], [4.032, 0.918, 4.793], [4.007, 5.918, 0.035], [6.509, 2.162, 5.003], [5.942, 3.443, 0.396], [5.427, 0.525, 1.391], [3.013, 9.013, 5.381], [3.13, 3.269, 0.57], [3.596, 6.438, 5.467], [0.044, 3.277, 8.798], [7.808, 3.79, 7.942], [2.847, 5.076, 2.567], [1.708, 6.773, 9.649], [3.589, 8.818, 1.889], [4.691, 3.066, 2.771], [5.746, 5.781, 2.035], [4.428, 10.181, 7.224], [8.563, 2.551, 0.18], [7.091, 7.341, 0.311], [7.467, 1.808, 2.591], [8.037, 10.288, 0.761], [8.288, 7.318, 7.852], [0.593, 4.876, 4.071], [6.557, 0.983, 9.24]], "Si": [[7.864, 2.164, 4.102], [1.981, 4.123, 3.574], [2.149, 2.236, 1.289], [3.147, 6.375, 9.028], [4.497, 9.078, 8.46], [4.389, 9.871, 5.607], [4.042, 10.111, 1.059], [10.101, 2.936, 0.014], [2.427, 7.488, 5.231], [9.549, 4.652, 4.999], [9.317, 3.294, 7.592], [7.135, 6.64, 1.773], [9.712, 5.626, 0.866]], "Ta": [[4.525, 5.073, 6.465], [6.964, 1.55, 0.651], [9.513, 10.278, 6.299], [4.656, 2.832, 4.634], [4.627, 4.355, 1.316]], "Y": [[7.273, 5.824, 8.995], [7.816, 9.268, 9.096], [6.661, 1.809, 7.28], [0.14, 7.207, 8.03], [7.141, 7.82, 6.043], [10.018, 7.336, 3.811], [2.417, 7.005, 1.548], [1.836, 10.12, 3.612], [8.247, 9.81, 2.891]]}}, "run_times": ["a learned potential's quench at 7 K/ps in LAMMPS, 4 melts to a run, 4 runs (400 to 403 atoms): 3,582 to 3,655 s each on 4 vCPUs (AMD EPYC).", "a learned potential's quench of 6 small cells in LAMMPS (78 atoms): 166 s on 4 vCPUs (Intel Xeon).", "r²SCAN relaxation, 6 runs (78 to 79 atoms): 29 to 130 s each on 16 vCPUs (AMD EPYC, Intel Xeon).", "r²SCAN single point, 6 runs (78 to 79 atoms): 6 to 14 s each on 16 vCPUs (AMD EPYC, Intel Xeon).", "HSE06 single point, 6 runs (78 to 79 atoms): 14 to 31 s each on 16 vCPUs (AMD EPYC)."]}